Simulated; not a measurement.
{"series": "N replaced by 3 X (3.0 per nm², or 1/2 for each (1×1) cell of the unreconstructed face), on bare GaN(10-10)", "what_changes": "the halogen X", "about": "These values are gathered from the members' own records, and the series may have further members that aren't given here. A pair of members is compared in the methods that have both. The methods disagree on it if two put it in opposite orders, each by more than any stated margin, and it's otherwise too close to tell if one is within that margin. Signs are counted likewise. A percentage is null where the mean size is within the margin. Agreement between methods doesn't show that they're right.", "quantities": [{"quantity": "the mean energy of N(surface) + 3 HX(g) → 3 X(surface) + NH₃(g), in eV", "methods_and_checks": ["r²SCAN+rVV10, on the lowest structures that a search on learned potentials and DFT's relaxations found. A mean or a change counts from the starting surface. RPBE, rev-vdW-DF2 and HSE06 are single points on the r²SCAN+rVV10 structures and lattice, and of those only rev-vdW-DF2 has dispersion. The cell keeps the untreated lattice, so a modified layer can be strained. Energies have no zero-point, thermal or spin–orbit terms, and none is a barrier. These values haven't been checked against measurements."], "members": [{"member": "F", "note": "The added atoms lie on the surface, and break none of its back bonds.", "r²SCAN+rVV10": -3.8, "RPBE": -2.98, "rev-vdW-DF2": -3.3, "HSE06": -3.33}, {"member": "Cl", "note": "Back bonds broken in the cell, besides those of the atoms that were exchanged: 2. Added atoms that lie beneath a neighbour: 0. Atoms other than H, N, O, S and halogens that lie over 1.2 Å from the starting places that they best match: 2 Ga (up to 4.3 Å; 2 lifted by over 1.5 Å, and at most 2.3). New bonds among the surface's own atoms: 2 Ga–N.", "r²SCAN+rVV10": -3.88, "RPBE": -2.74, "rev-vdW-DF2": -3.49, "HSE06": -3.38}, {"member": "Br", "note": "Back bonds broken in the cell, besides those of the atoms that were exchanged: 2. Added atoms that lie beneath a neighbour: 0. Atoms other than H, N, O, S and halogens that lie over 1.2 Å from the starting places that they best match: 2 Ga (up to 4.9 Å; 2 lifted by over 1.5 Å, and at most 2.2). New bonds among the surface's own atoms: 2 Ga–N.", "r²SCAN+rVV10": -4.0, "RPBE": -2.71, "rev-vdW-DF2": -3.63, "HSE06": -3.42}], "agreement": {"margin": 0.03, "all methods": {"on_each_member's_sign": {"agree": 3, "disagree": 0}, "on_each_pair's_order": {"agree": 0, "disagree": 2, "too_close_to_tell": 1}}, "RPBE against r²SCAN+rVV10": {"on_each_member's_sign": {"agree": 3, "disagree": 0}, "on_each_pair's_order": {"agree": 0, "disagree": 2, "too_close_to_tell": 1}, "mean_difference": 1.08, "mean_absolute_difference_as_percent_of_the_mean_size": 27.8, "mean_absolute_difference_in_changes_between_members_as_percent_of_their_mean_size": 235.0}, "rev-vdW-DF2 against r²SCAN+rVV10": {"on_each_member's_sign": {"agree": 3, "disagree": 0}, "on_each_pair's_order": {"agree": 3, "disagree": 0}, "mean_difference": 0.42, "mean_absolute_difference_as_percent_of_the_mean_size": 10.8, "mean_absolute_difference_in_changes_between_members_as_percent_of_their_mean_size": 65.0}, "HSE06 against r²SCAN+rVV10": {"on_each_member's_sign": {"agree": 3, "disagree": 0}, "on_each_pair's_order": {"agree": 3, "disagree": 0}, "mean_difference": 0.517, "mean_absolute_difference_as_percent_of_the_mean_size": 13.3, "mean_absolute_difference_in_changes_between_members_as_percent_of_their_mean_size": 55.0}}}, {"quantity": "the rise of the vacuum level over the slab's inside, in eV", "methods_and_checks": [{"for": ["F"], "about": "r²SCAN+rVV10, on the lowest structures that a search on learned potentials and DFT's relaxations found. A mean or a change counts from the starting surface. RPBE, rev-vdW-DF2 and HSE06 are single points on the r²SCAN+rVV10 structures and lattice, and of those only rev-vdW-DF2 has dispersion. The cell keeps the untreated lattice, so a modified layer can be strained. Energies have no zero-point, thermal or spin–orbit terms, and none is a barrier. These values haven't been checked against measurements."}, {"for": ["Cl", "Br"], "about": "r²SCAN+rVV10, on the lowest structures that a search on learned potentials and DFT's relaxations found. A mean or a change counts from the starting surface. RPBE, rev-vdW-DF2 and HSE06 are single points on the r²SCAN+rVV10 structures and lattice, and of those only rev-vdW-DF2 has dispersion. The cell keeps the untreated lattice, so a modified layer can be strained. Energies have no zero-point, thermal or spin–orbit terms, and none is a barrier. These values haven't been checked against measurements. A rebuilt layer's shift of levels depends on the structure that its search ended in, which all the methods share. In 76 such layers a second search moved it by a mean 22% (0.24 eV) in r²SCAN+rVV10, and by up to 2 eV, with a change of sign. It moved 78 plain overlayers' shifts by a mean 4%, and seven of those by 0.05 to 0.5 eV."}], "members": [{"member": "F", "r²SCAN+rVV10": 3.26, "RPBE": 3.19, "rev-vdW-DF2": 3.1, "HSE06": 3.51}, {"member": "Cl", "r²SCAN+rVV10": 1.01, "RPBE": 1.05, "rev-vdW-DF2": 0.91, "HSE06": 1.17}, {"member": "Br", "r²SCAN+rVV10": 1.07, "RPBE": 1.08, "rev-vdW-DF2": 0.93, "HSE06": 1.23}], "agreement": {"margin": 0.03, "all methods": {"on_each_member's_sign": {"agree": 3, "disagree": 0}, "on_each_pair's_order": {"agree": 2, "disagree": 0, "too_close_to_tell": 1}}, "RPBE against r²SCAN+rVV10": {"on_each_member's_sign": {"agree": 3, "disagree": 0}, "on_each_pair's_order": {"agree": 2, "disagree": 0, "too_close_to_tell": 1}, "mean_difference": -0.00667, "mean_absolute_difference_as_percent_of_the_mean_size": 2.2, "mean_absolute_difference_in_changes_between_members_as_percent_of_their_mean_size": 4.9}, "rev-vdW-DF2 against r²SCAN+rVV10": {"on_each_member's_sign": {"agree": 3, "disagree": 0}, "on_each_pair's_order": {"agree": 2, "disagree": 0, "too_close_to_tell": 1}, "mean_difference": -0.133, "mean_absolute_difference_as_percent_of_the_mean_size": 7.5, "mean_absolute_difference_in_changes_between_members_as_percent_of_their_mean_size": 2.7}, "HSE06 against r²SCAN+rVV10": {"on_each_member's_sign": {"agree": 3, "disagree": 0}, "on_each_pair's_order": {"agree": 3, "disagree": 0}, "mean_difference": 0.19, "mean_absolute_difference_as_percent_of_the_mean_size": 10.7, "mean_absolute_difference_in_changes_between_members_as_percent_of_their_mean_size": 4.0}}}, {"quantity": "the energy to take off GaX₃(g), in eV", "methods_and_checks": ["r²SCAN+rVV10. Each value is one local removal from the lowest structure that a search found, with ligands from within 5 Å. What stays behind was only relaxed, so a value is an upper bound, and can jump by several eV between members with the atom that was within reach and how well its hole heals. All the methods share those structures, so their agreement doesn't make such a jump a trend in etching. None has been checked against a measurement. RPBE, rev-vdW-DF2 and HSE06 are single points on the r²SCAN+rVV10 structures and lattice, and of those only rev-vdW-DF2 has dispersion. The cell keeps the untreated lattice, so a modified layer can be strained. Energies have no zero-point, thermal or spin–orbit terms, and none is a barrier."], "members": [{"member": "F", "note": "Bonds cut: 2 Ga–N and 3 Ga–F. It had 2 of its 3 ligands, but by the net change it left 1 of those behind, and took 2 from other atoms.", "r²SCAN+rVV10": 3.97, "RPBE": 2.34, "rev-vdW-DF2": 3.39, "HSE06": 3.17}, {"member": "Cl", "note": "Bonds cut: 1 Ga–N and 2 Ga–Cl. It had 3 of its 3 ligands already.", "r²SCAN+rVV10": 3.17, "RPBE": 1.4, "rev-vdW-DF2": 2.75, "HSE06": 2.29}, {"member": "Br", "note": "Bonds cut: 1 Ga–N and 2 Ga–Br. It had 3 of its 3 ligands already.", "r²SCAN+rVV10": 2.85, "RPBE": 0.87, "rev-vdW-DF2": 2.45, "HSE06": 1.83}], "agreement": {"margin": 0.03, "all methods": {"on_each_member's_sign": {"agree": 3, "disagree": 0}, "on_each_pair's_order": {"agree": 3, "disagree": 0}}, "RPBE against r²SCAN+rVV10": {"on_each_member's_sign": {"agree": 3, "disagree": 0}, "on_each_pair's_order": {"agree": 3, "disagree": 0}, "mean_difference": -1.79, "mean_absolute_difference_as_percent_of_the_mean_size": 53.9, "mean_absolute_difference_in_changes_between_members_as_percent_of_their_mean_size": 31.2}, "rev-vdW-DF2 against r²SCAN+rVV10": {"on_each_member's_sign": {"agree": 3, "disagree": 0}, "on_each_pair's_order": {"agree": 3, "disagree": 0}, "mean_difference": -0.467, "mean_absolute_difference_as_percent_of_the_mean_size": 14.0, "mean_absolute_difference_in_changes_between_members_as_percent_of_their_mean_size": 16.1}, "HSE06 against r²SCAN+rVV10": {"on_each_member's_sign": {"agree": 3, "disagree": 0}, "on_each_pair's_order": {"agree": 3, "disagree": 0}, "mean_difference": -0.9, "mean_absolute_difference_as_percent_of_the_mean_size": 27.0, "mean_absolute_difference_in_changes_between_members_as_percent_of_their_mean_size": 19.6}}}]}